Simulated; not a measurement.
{"formula": "Fr2CoMnS4", "space_group": "Fddd", "property": "orbital make-up of the electronic states", "method": {"name": "r²SCAN+rVV10, with Löwdin's projections of the states", "program": "our DFT code", "known_error": "In our tests on 61 crystals, our DFT code and VASP agreed within 0.05 eV on a centre and 1 point on a share nine times in ten, but another choice of orbitals often changes a share by 10 to 60% of itself, and typically moves a centre by 0.1 eV, or by 0.3 for an early metal's d and 0.7 for a metal's p."}, "notes": ["Our DFT code projects the states on free atoms' orbitals, made orthogonal by Löwdin's method, and our own script averages over energy, so counts and shares are approximate.", "A shell's centre is the mean energy of the middle 80% of its filled states, over all its element's atoms, and its marks are the means around their 10% and 90% points. Its count includes its share of the bonds, so a formally empty shell has one too.", "Energies are from the valence-band top, and states are counted down to −12 eV, or −17 for S 3p. A shell may have gaps between its marks, so its centre is a mean and needn't be a level. Weight in a distant band can pull a mark far out, and the centre too.", "The shares of the highest filled and the lowest empty state are means over any states that are degenerate with them. Those within 0.3 eV can differ, since a flatter band nearby can outweigh that state.", "The rest of the states lies in shells that aren't named, such as most elements' outer s, or in no orbital, as between the atoms. Most metals' empty p shells aren't projected on, so their neighbours' counts and shares take in part of that weight.", "The values leave out spin–orbit coupling.", "The remaining notes are on the crystal's structure and ground state.", "Nearly all the compounds of Fr from which the hull is built are copies of like elements' compounds, so a missing competing phase is likelier than usual.", "r²SCAN's large moments can open a gap in a chalcogenide or pnictide of Fe, Co or Ni that is really a metal, as FeSe is, though a real gap may also be over twice as wide.", "r²SCAN+rVV10 can choose the wrong magnetic order, or give one to a crystal that really has none."], "structure": {"origin_choice": 2, "cell": {"a": 5.395, "b": 14.219, "c": 24.546}, "sites": [["Fr", "16g", 0.125, 0.125, 0.448], ["Co", "8a", 0.125, 0.125, 0.125], ["Mn", "8b", 0.125, 0.125, 0.625], ["S", "32h", 0.1292, 0.2869, 0.9254]], "relaxed_in": "r²SCAN+rVV10", "starting_structure": "a guess, made by putting other elements into another crystal's structure, with its cell estimated from like compounds, by learned potentials and a fit to DFT's volumes"}, "values": {"filled_shells": {"Co 3d": {"electrons_per_atom": 7.3, "centre_eV": -3.86, "lower_mark_eV": -5.2, "upper_mark_eV": -1.4}, "Mn 3d": {"electrons_per_atom": 5.4, "centre_eV": -3.11, "lower_mark_eV": -4.6, "upper_mark_eV": -1.0}, "S 3p": {"electrons_per_atom": 4.9, "centre_eV": -3.0, "lower_mark_eV": -5.1, "upper_mark_eV": -1.0}}, "shares_within_0.3_eV_of_the_valence_band_top_percent": {"S 3p": 67, "Mn 3d": 21, "Co 3d": 8, "the rest": 4}, "shares_within_0.3_eV_of_the_conduction_band_bottom_percent": {"Co 3d": 65, "S 3p": 24, "Mn 3d": 7, "the rest": 4}, "shares_of_the_highest_filled_state_percent": {"S 3p": 71, "Mn 3d": 20, "Co 3d": 7, "the rest": 3}, "shares_of_the_lowest_empty_state_percent": {"Co 3d": 70, "S 3p": 15, "Mn 3d": 8, "the rest": 7}}, "ground_state": {"method": "r²SCAN+rVV10", "program": "our DFT code", "energy_above_hull_meV_per_atom": 0, "magnetic_order": "ferrimagnetic"}, "run_times": {"this_property": ["Our DFT code, r²SCAN+rVV10 single point with density of states (16 atoms, 6×6×6 k-mesh, 11×11×11 k-mesh for the density of states, spin-polarised): 6.1 min on 16 vCPUs (Intel Xeon)."]}}